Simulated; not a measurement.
{"material": "P4₂/mnm PbO₂(101) on P-3m1 Ba₅Ta₄O₁₅(0001)", "family": "junctions of semiconductors and insulators", "design": {"substrate": "Ba5Ta4O15", "film": "PbO2", "fit": 1}, "method": "Our DFT code. r²SCAN+rVV10 with PAW at 480 eV and a dipole correction, on two stoichiometric slabs that meet at one interface, in vacuum. A metal's slab is about 12 Å thick, and another's about 18 to 22 Å, or less in the densest crystals. The learned potential PET-MAD, with D3, thins the strained film, relaxes each slab's far face, and searches the placings of a few stored endings. It moves a magnetic metal, and some other magnets, only as a whole, and those thin as a usual metal does. For up to three pairs of endings, DFT then relaxes up to 6 Å on each side of the interface, with the rest of the film rigid, and the same atoms of each slab alone. The values are those of the pair with the highest work of separation less the cost of its two cuts, which is the potential's less what the bare slabs gain in DFT. Band edges are the unstrained bulk crystals' in HSE06, plus spin–orbit shifts from r²SCAN in VASP where an element is as heavy as Cu (in a magnet, only with Se, Br, Te or I). They are lined up by the atoms' potentials in each slab's middle, and followed to the interface along any field there. Where a metal's carriers enter r²SCAN's own bands, they are read just behind the relaxed atoms. The crystals were relaxed once beforehand in VASP's r²SCAN+rVV10, and PET-MAD ranked their faces.", "check_against_measurements": {"summary": "The valence offsets were compared with published measurements on 103 pairs, whatever face was measured, and the conduction offsets on 40, many of them derived from measured gaps. They were 0.91 and 0.93 eV off (root mean square). Half of the valence offsets were within 0.38 eV, but 19 missed by over 1 eV, and the worst by 3.9 eV. Sorted afterwards, those with a face that is said to be made neutral by a partly filled plane, or with a warning of a field, did no better than predicting no change, and those with a gap of over 6 eV were about 1.2 eV off. The work and the dipole are unchecked. About a fifth of the library was added after this comparison: most of its magnets, ordered alloys and semimetals, every crystal of over 24 atoms, and those with Pr, Nd or a noble gas.", "properties": {"valence offset": {"bar": "missed, with a mean error in a change of 0.92 eV, against a bar of 0.35 and 1.76 for predicting no change", "least_change_taken_as_resolved": "0.95 eV"}, "conduction offset": {"bar": "missed, with a mean error in a change of 0.70 eV, against a bar of 0.35 and 1.42 for predicting no change", "least_change_taken_as_resolved": "0.95 eV"}}}, "no_result": "PbO₂ has no gap in HSE06 with spin–orbit coupling.", "run_times": ["r²SCAN+rVV10 potentials and edges of a bulk crystal in our DFT code, 2 runs (6 to 24 atoms): 6 to 19 s each on 16 vCPUs (AMD EPYC, Intel Xeon).", "HSE06 band edges of a bulk crystal in our DFT code (24 atoms): 8 s on 60 vCPUs (AMD EPYC).", "HSE06 band edges of a bulk crystal in our DFT code (6 atoms): 9 s on 16 vCPUs (AMD EPYC).", "structure search with the learned potential PET-MAD and D3 (192 atoms): 440 s on 16 vCPUs (Intel Xeon)."]}